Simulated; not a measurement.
{"property": "segregation of a dopant, solute or vacancy to a planar fault", "host": "CdTe", "host_structure": "zinc-blende", "fault": "intrinsic stacking fault on (1 1 1)", "guest": "Mn on a site of Cd, neutral", "series": ["Guests on sites of Cd at the intrinsic stacking fault on (1 1 1) in zinc-blende CdTe"], "definition": "A segregation energy is that of the cell with the guest at a site, less that with it at the reference, 8.1 Å from the fault's middle. A negative one means that the fault binds the guest. The record is for this charge alone, which needn't be the stable one.", "method": "r²SCAN, with plane waves and PAW, in a fixed periodic cell of 120 sites, in which the faults lie 19 Å apart and the guest 16.1 Å from its images. The learned potential PET-MAD, which knows no charge, relaxed 20 starts, with the guest or its neighbours pushed off each site. r²SCAN relaxed every atom, from each ideal site, shaken and without symmetry. The plane waves faded out smoothly about a cutoff of 480 eV, with Gaussian smearing of 0.01 eV, and energies are taken to zero width. The k-mesh was 2×2×1, shifted off Γ. The DFT code's search for lower electronic states ran on each final structure, and included magnetic ones. HSE06 and PBEsol repeated the main sites as single points on r²SCAN's structures, at 360 and 360 eV. The structures were scaled by 0.990 for PBEsol, which brings the pure host to that functional's own volume. There is no spin–orbit coupling, and no vibration or temperature. Neighbours are listed out to 3.46 Å, or to 1.22 times the nearest one's distance if that is more.", "known_errors": "No segregation energy has been checked against a measurement. Wider or longer cells moved ten guests' energies by 0.003 eV (3%) on average, and at most by 0.019. A search with about three times the starts, and harder shakes, changed one of 32 cases drawn at random by over 0.01 eV: an interstitial H, by 0.08. None of those guests had a lone pair.", "segregation_energy_on_the_site_nearest_the_fault's_middle_eV": {"r2SCAN": 0.0, "HSE06": -0.003, "PBEsol": -0.001}, "agreement": "Every method is within 0.01 of zero.", "sites": [{"height_ang": 0.48, "segregation_energy_eV": {"r2SCAN": 0.0, "HSE06": -0.003, "PBEsol": -0.001}, "r2SCAN": {"without_the_guest": {"stacking": "hexagonal", "neighbours_ang": "4 Te at 2.842", "bader_charge_e": 0.63}, "neighbours_ang": "4 Te at 2.754", "move_off_the_site_ang": 0.0, "bader_charge_e": 0.99, "moment_muB": 4.56, "gap_on_a_mesh_that_misses_the_band_edges_eV": 2.06}}, {"height_ang": -3.32, "segregation_energy_eV": {"r2SCAN": 0.0, "HSE06": -0.001, "PBEsol": 0.0}, "r2SCAN": {"without_the_guest": {"stacking": "hexagonal", "neighbours_ang": "4 Te at 2.842", "bader_charge_e": 0.62}, "neighbours_ang": "4 Te at 2.753", "move_off_the_site_ang": 0.01, "bader_charge_e": 0.99, "moment_muB": 4.56, "gap_on_a_mesh_that_misses_the_band_edges_eV": 2.09}}, {"height_ang": 4.27, "segregation_energy_eV": {"r2SCAN": 0.0}, "r2SCAN": {"without_the_guest": {"stacking": "cubic", "neighbours_ang": "4 Te at 2.840", "bader_charge_e": 0.62}, "neighbours_ang": "4 Te at 2.752", "move_off_the_site_ang": 0.01, "bader_charge_e": 0.99, "moment_muB": 4.56, "gap_on_a_mesh_that_misses_the_band_edges_eV": 2.07}}, {"height_ang": -7.11, "segregation_energy_eV": {"r2SCAN": 0.002}, "r2SCAN": {"without_the_guest": {"stacking": "cubic", "neighbours_ang": "4 Te at 2.839", "bader_charge_e": 0.62}, "neighbours_ang": "4 Te at 2.751", "move_off_the_site_ang": 0.0, "bader_charge_e": 0.99, "moment_muB": 4.56, "gap_on_a_mesh_that_misses_the_band_edges_eV": 2.12}}, {"height_ang": 8.05, "role": "the reference", "stands_at_eV": 0.0, "r2SCAN": {"without_the_guest": {"stacking": "cubic", "neighbours_ang": "4 Te at 2.839", "bader_charge_e": 0.62}, "neighbours_ang": "4 Te at 2.751", "move_off_the_site_ang": 0.0, "bader_charge_e": 0.99, "moment_muB": 4.56, "gap_on_a_mesh_that_misses_the_band_edges_eV": 2.1}}], "change_in_the_fault's_energy_for_each_percent_of_those_sites_mJ_per_m2": {"about": "It's an estimate for dilute guests spread at random, with no segregation. One part sums the energies on the 3 atomic planes of Cd nearest the fault, and is uncertain by about 0.1, from the reference alone. The other is from the fault's own stress, as each per cent changes the lattice by −0.036%, taken as alike along all axes.", "r2SCAN": 0.0, "its_parts": {"from_the_sites": 0.0, "from_the_lattice": 0.0}}, "relaxation_volume_at_the_reference_from_the_cell's_pressure_r2SCAN_ang3": -7.6, "clean_fault_r2SCAN": {"energy_mJ_per_m2": 9.3, "expansion_along_the_normal_ang": 0.017, "volume_for_each_site_ang3": 35.28}, "perfect_crystal_r2SCAN": {"space_group": "F-43m (216)", "unstrained_cell_to_which_the_indices_refer": {"a_ang": 6.558, "b_ang": 6.558, "c_ang": 6.558, "alpha": 90.0, "beta": 90.0, "gamma": 90.0}, "bulk_modulus_at_fixed_shape_and_sites_GPa": 40, "unstrained_gap_eV": 1.17}, "structures_r2SCAN": {"about": "The atoms are those nearest the guest, in Å from it, with z along the fault's normal.", "cell_ang": [[13.911, -8.031, 0.0], [0.0, 16.063, 0.0], [0.0, 0.0, 18.946]], "at_a_height_of_0.48_ang": ["Mn 0.000 0.000 0.000", "Te -2.248 -1.298 -0.917", "Te 0.001 2.596 -0.917", "Te 2.249 -1.298 -0.917", "Te 0.001 -0.001 2.757", "Cd -2.305 3.996 0.002", "Cd -2.307 -3.996 0.002", "Cd -4.614 -0.002 0.002", "Cd -2.308 -1.334 -3.767", "Cd 0.000 2.665 -3.768", "Cd 2.307 3.996 0.002", "Cd 4.615 -0.003 0.002", "Cd 2.310 -3.996 0.002", "Cd 2.311 -1.334 -3.767", "Cd -2.300 -1.329 3.778", "Cd 0.000 2.657 3.778", "Cd 2.303 -1.330 3.779", "Te 0.001 -0.001 -4.747"], "at_the_reference": ["Mn 0.000 0.000 0.000", "Te 0.000 0.000 2.751", "Te 2.248 1.297 -0.912", "Te 0.001 -2.595 -0.912", "Te -2.247 1.298 -0.912", "Cd 2.309 1.333 -3.758", "Cd 0.000 -2.666 -3.759", "Cd -2.308 1.333 -3.759", "Cd -2.302 -1.329 3.768", "Cd 0.000 2.658 3.768", "Cd 2.303 -1.329 3.769", "Cd -2.304 -3.998 -0.001", "Cd -4.614 0.003 0.000", "Cd 2.310 3.995 0.000", "Cd 4.615 0.003 0.000", "Cd -2.310 3.995 0.001", "Cd 2.305 -3.999 0.000"]}, "run_times": ["r²SCAN relaxation of the perfect crystal, in the DFT code (2 atoms): 9 s on 8 vCPUs (AMD EPYC).", "r²SCAN relaxation of a fault, with single points of it and of the perfect crystal, in the DFT code (10 atoms): 30 s on 16 vCPUs (AMD EPYC).", "a search of a guest's sites and forms on the learned potential PET-MAD (120 atoms): 56 s on 16 vCPUs (AMD EPYC).", "r²SCAN runs of the wide cell without a guest, in the DFT code, 2 runs (120 atoms): 61 to 125 s each on 16 vCPUs (AMD EPYC, Intel Xeon).", "r²SCAN relaxation and single point of a guest at one site, in the DFT code, 5 runs (120 atoms): 590 to 3,313 s each on 16 vCPUs (AMD EPYC, Intel Xeon).", "HSE06 single points on r²SCAN's structures, in the DFT code (120 atoms): 125 s on one H100.", "PBEsol search for the perfect crystal's volume, in the DFT code (2 atoms): 4 s on 8 vCPUs (AMD EPYC).", "PBEsol single points on r²SCAN's structures, in the DFT code, 3 runs (120 atoms): 178 to 209 s each on 16 vCPUs (AMD EPYC, AMD EPYC 9755, Intel Xeon)."]}